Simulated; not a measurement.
{"formula": "Sc3Au2In", "space_group": "P-3m1", "property": "plasma frequency and Fermi velocity", "method": {"name": "r²SCAN", "program": "The DFT code and BoltzTraP2 26.3.1", "known_error": "In our tests on 28 metals, its plasma frequencies missed the measured ones by 13% in the median and were mostly too high, most of all in the magnets Fe and FeSn, at 1.7 and 2.6 times the measured."}, "notes": ["BoltzTraP2 interpolated the bands from 511 irreducible k-points. The sums over the Fermi surface are at 300 K, without spin–orbit coupling. The plasma frequency is Drude's, unscreened. All electrons are taken to have one mean free path λ, which isn't calculated. Correlations that make electrons heavier are left out."], "caution": "The crystal's structure or ground state is in some doubt; see the notes after the results.", "structure": {"cell": {"a": 4.821, "c": 6.027}, "sites": [["Sc", "1a", 0, 0, 0], ["Sc", "2d", "1/3", "2/3", 0.2921], ["Au", "2d", "1/3", "2/3", 0.7763], ["In", "1b", 0, 0, 0.5]], "relaxed_in": "r²SCAN", "starting_structure": "a guess, made by putting other elements into another crystal's structure, and relaxing or resizing it with learned potentials"}, "values": {"plasma_frequency_eV": 2.85, "rms_fermi_velocity_1e5_m_per_s": 3.15, "resistivity_times_mean_free_path_1e-16_ohm_m2": 20.8, "lowest_plasma_frequency_eV": 2.44, "highest_plasma_frequency_eV": 3.04, "resistivity_times_mean_free_path_along_best_axis_1e-16_ohm_m2": 18.2, "resistivity_times_mean_free_path_along_worst_axis_1e-16_ohm_m2": 29.5}, "ground_state": {"method": "r²SCAN", "program": "dft", "energy_above_hull_meV_per_atom": 2, "magnetic_order": "none"}, "notes_on_the_results": {"notes": ["The plasma frequency is 3.04 eV in the ab plane and 2.44 along c, with a root mean square of 2.85. On their own k-mesh, these sums have 0.63 states per eV and atom at the Fermi level.", "The resistivity times λ is 18.2 × 10⁻¹⁶ Ω m² in the ab plane and 29.5 along c, with a harmonic mean of 20.8.", "The remaining notes are on the crystal's structure and ground state.", "Learned potentials relaxed some other structures of this formula and put them higher, and DFT didn't calculate them, so one may still be lower."]}, "run_times": {"this_property": ["r²SCAN single point with band energies, 2 runs (6 atoms, 448 k-points): 15 s (bands at 94 k-points) and 28 s (bands at 210 k-points) on 4 vCPUs (AMD EPYC).", "r²SCAN single point with band energies, 3 runs (6 atoms, 448 k-points): from 11 s (bands at 320 k-points) to 12 s (bands at 511 k-points) on 16 vCPUs (AMD EPYC), summing to 34 s.", "BoltzTraP2, band interpolation and Boltzmann transport, 3 runs (6 atoms, 4 bands): from 3 s (94 irreducible k-points) to 3 s (511 irreducible k-points) on 4 vCPUs (AMD EPYC), summing to 9 s.", "Together these used 13 vCPU-minutes."]}}